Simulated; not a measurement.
{"material": "amorphous Si₆₀Sr₄₀ oxynitride with 28% N", "family": "silicate, aluminate and oxynitride glasses", "design": {"Al": 0, "Mg": 0, "Sr": 40, "La": 0, "Y": 0, "Sc": 0, "Ta": 0, "Ti": 0, "nitrogen": 28}, "nominal_atomic_percent": {"Si": 24.96, "Sr": 16.64, "O": 42.04, "N": 16.35}, "method": "One small cell of this glass, which a learned potential quenched from the melt. r²SCAN in the DFT code relaxed the atoms without spin, in a cell whose volume the potential had set, and HSE06 was run on the result. A gap lies between a cell's highest filled and lowest empty levels at Γ, so tail and defect states count. The formation energy is from the elements' crystals and O₂ and N₂ molecules, with no correction. The quench is many orders of magnitude faster than any real melt's, and the glass has no hydrogen or pores, so a deposited film may be denser or lighter. This composition may crystallise, unmix or lose nitrogen when it is really melted.", "check_against_measurements": "None of these values has been checked against measurements.", "atoms_in_the_cell": {"N": 14, "O": 35, "Si": 21, "Sr": 14}, "shows_crystalline_order": false, "formation_energy_ev_per_atom": -2.539, "r2scan_gap_ev": 3.507, "hse06_gap_ev": 4.397, "relaxation": {"converged": true, "steps": 7, "energy_change_ev": -0.138, "largest_force_left_ev_per_angstrom": 0.062}, "structure_from_the_learned_potential": {"cubic_cell_side_angstrom": 10.693, "positions_angstrom": {"N": [[5.377, 9.704, 4.765], [5.79, 8.841, 7.464], [2.284, 1.827, 5.903], [0.437, 5.002, 3.477], [3.032, 0.257, 3.659], [5.008, 9.673, 1.971], [4.608, 10.296, 9.747], [10.572, 9.819, 5.286], [8.399, 4.713, 0.596], [2.03, 7.897, 5.822], [6.631, 6.79, 1.375], [8.885, 1.907, 1.63], [5.0, 7.94, 10.206], [8.017, 4.952, 5.753]], "O": [[3.084, 5.458, 2.748], [9.524, 9.699, 7.91], [10.397, 3.135, 10.362], [7.18, 5.008, 3.249], [7.671, 2.463, 10.017], [0.59, 1.335, 3.744], [9.678, 10.204, 2.721], [2.525, 4.888, 5.236], [6.764, 6.018, 9.473], [6.559, 7.242, 4.996], [10.406, 10.6, 0.224], [4.687, 5.159, 0.123], [3.934, 6.342, 6.918], [5.241, 5.026, 4.905], [0.786, 6.639, 1.187], [8.703, 4.717, 8.407], [4.147, 3.726, 6.88], [9.966, 7.623, 6.102], [5.54, 1.376, 3.287], [2.502, 3.007, 3.373], [1.582, 6.507, 8.289], [2.694, 9.091, 0.77], [7.002, 2.89, 7.209], [0.53, 7.716, 3.582], [2.027, 0.618, 9.524], [3.943, 1.582, 8.015], [9.096, 6.612, 2.528], [3.173, 8.547, 8.182], [9.262, 6.938, 9.755], [7.91, 10.074, 0.835], [9.669, 3.084, 6.672], [7.849, 9.314, 5.817], [8.788, 1.083, 4.639], [1.851, 3.385, 8.158], [4.016, 2.085, 10.665]], "Si": [[4.294, 9.259, 0.491], [8.886, 2.997, 0.299], [2.899, 2.647, 7.197], [9.383, 9.19, 6.408], [6.253, 8.707, 5.841], [6.831, 5.596, 4.84], [2.595, 7.268, 7.283], [3.988, 5.042, 5.958], [9.223, 0.27, 1.272], [7.835, 5.755, 1.861], [0.546, 8.218, 5.149], [0.062, 6.412, 2.601], [2.051, 4.615, 3.643], [3.585, 0.977, 9.524], [8.266, 3.85, 7.01], [5.683, 6.443, 0.027], [4.713, 10.616, 3.406], [10.06, 0.274, 4.134], [2.183, 1.599, 4.27], [4.721, 8.832, 8.741], [8.372, 5.611, 9.747]], "Sr": [[6.669, 1.171, 5.579], [1.636, 4.773, 10.266], [4.84, 3.934, 2.339], [10.607, 1.563, 8.503], [9.271, 3.346, 3.911], [7.764, 8.814, 9.431], [3.217, 10.198, 6.238], [2.995, 7.914, 2.976], [1.701, 0.757, 1.29], [0.178, 5.228, 6.657], [7.344, 8.737, 2.833], [5.656, 3.574, 9.038], [6.267, 1.1, 0.88], [0.715, 8.394, 10.024]]}}, "structure_relaxed_by_dft": {"cubic_cell_side_angstrom": 10.693, "positions_angstrom": {"N": [[5.355, 9.712, 4.773], [5.799, 8.814, 7.454], [2.319, 1.804, 5.923], [0.457, 4.996, 3.52], [3.022, 0.239, 3.662], [5.012, 9.684, 1.974], [4.614, 10.27, 9.743], [10.538, 9.838, 5.303], [8.436, 4.743, 0.605], [2.037, 7.944, 5.82], [6.762, 6.92, 1.324], [8.894, 1.916, 1.61], [4.991, 7.915, 10.213], [8.009, 4.911, 5.706]], "O": [[3.124, 5.45, 2.774], [9.425, 9.689, 7.906], [10.276, 3.085, 10.239], [7.131, 5.046, 3.205], [7.52, 2.537, 10.099], [0.591, 1.371, 3.79], [9.738, 10.233, 2.715], [2.529, 4.877, 5.245], [6.824, 6.091, 9.46], [6.528, 7.226, 4.98], [10.406, 10.61, 0.198], [4.868, 5.135, 0.21], [3.913, 6.341, 6.912], [5.232, 5.004, 4.922], [0.801, 6.657, 1.247], [8.699, 4.714, 8.397], [4.132, 3.74, 6.911], [9.984, 7.631, 6.126], [5.538, 1.366, 3.297], [2.508, 3.001, 3.386], [1.538, 6.511, 8.231], [2.712, 9.067, 0.778], [7.037, 2.864, 7.241], [0.528, 7.737, 3.616], [2.026, 0.563, 9.51], [3.941, 1.588, 8.047], [9.113, 6.595, 2.601], [3.179, 8.529, 8.188], [9.377, 6.896, 9.738], [7.932, 10.083, 0.856], [9.689, 3.114, 6.65], [7.834, 9.284, 5.751], [8.783, 1.101, 4.627], [1.817, 3.363, 8.165], [3.987, 2.001, 0.035]], "Si": [[4.312, 9.249, 0.497], [8.816, 2.999, 0.287], [2.899, 2.648, 7.22], [9.341, 9.176, 6.402], [6.24, 8.693, 5.824], [6.814, 5.588, 4.822], [2.585, 7.277, 7.271], [3.984, 5.037, 5.966], [9.246, 0.284, 1.268], [7.865, 5.797, 1.853], [0.541, 8.25, 5.174], [0.071, 6.418, 2.658], [2.078, 4.611, 3.651], [3.58, 0.953, 9.538], [8.277, 3.847, 6.997], [5.768, 6.467, 0.042], [4.702, 10.622, 3.405], [10.064, 0.3, 4.139], [2.19, 1.589, 4.284], [4.735, 8.811, 8.74], [8.408, 5.619, 9.727]], "Sr": [[6.684, 1.188, 5.6], [1.249, 4.823, 10.148], [4.825, 3.893, 2.323], [10.625, 1.505, 8.434], [9.26, 3.336, 3.847], [7.784, 8.743, 9.505], [3.267, 10.19, 6.24], [2.991, 7.887, 2.94], [1.723, 0.748, 1.278], [0.186, 5.217, 6.537], [7.38, 8.786, 2.855], [5.626, 3.601, 9.038], [6.268, 1.079, 0.899], [0.756, 8.448, 10.039]]}}, "run_times": ["a learned potential's quench at 7 K/ps in LAMMPS, 4 melts to a run, 4 runs (401 to 404 atoms): 3,618 to 4,877 s each on 4 vCPUs (AMD EPYC).", "a learned potential's quench of 6 small cells in LAMMPS (84 atoms): 169 s on 4 vCPUs (Intel Xeon).", "r²SCAN relaxation, 6 runs (77 to 84 atoms): 27 to 101 s each on 16 vCPUs (AMD EPYC, Intel Xeon).", "r²SCAN single point, 6 runs (77 to 84 atoms): 6 to 11 s each on 16 vCPUs (AMD EPYC).", "HSE06 single point, 6 runs (77 to 84 atoms): 13 to 27 s each on 16 vCPUs (AMD EPYC)."]}